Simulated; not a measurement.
{"material": "Pm-3m LaAlO₃(100) on P4/nmm SnO(001)", "family": "junctions of semiconductors and insulators", "design": {"substrate": "SnO", "film": "LaAlO3 Pm-3m", "fit": 1}, "method": "One abrupt interface between two stoichiometric slabs in vacuum, at 0 K, with the film strained to the substrate. Indices are on the axes of each space group's standard setting. Each crystal was relaxed beforehand in r²SCAN+rVV10 in VASP. The learned potential PET-MAD ranked its faces and endings, and with D3 chose the arrangement, and but for magnetic metals and some other magnets set the film's thinning and inner displacements and each slab's far face, which DFT holds as they are. r²SCAN+rVV10 in our DFT code (PAW, 480 eV, dipole correction) relaxed up to 6 Å on each side of the interface, and the same atoms of each slab alone, for up to three pairs of endings. The values are those of the pair with the highest work of separation less the cost of its two cuts, which is the potential's less what the bare slabs gain in DFT. Band edges are those of the unstrained bulk crystals in HSE06, plus any spin–orbit shift from r²SCAN in VASP, lined up by the atoms' potentials in each slab's middle, and followed to the interface along any field there.", "check_against_measurements": {"summary": "The valence offsets were compared with published measurements on 103 pairs, whatever face was measured, and the conduction offsets on 40, many of them derived from measured gaps. They were 0.91 and 0.93 eV off (root mean square). Half of the valence offsets were within 0.38 eV, but 19 missed by over 1 eV, and the worst by 3.9 eV. Sorted afterwards, those with a face that is said to be made neutral by a partly filled plane, or with a warning of a field, did no better than predicting no change, and those with a gap of over 6 eV were about 1.2 eV off. The work and the dipole are unchecked. About a fifth of the library was added after this comparison: most of its magnets, ordered alloys and semimetals, every crystal of over 24 atoms, and those with Pr, Nd or a noble gas.", "properties": {"valence offset": {"bar": "missed, with a mean error in a change of 0.92 eV, against a bar of 0.35 and 1.76 for predicting no change", "least_change_taken_as_resolved": "0.95 eV"}, "conduction offset": {"bar": "missed, with a mean error in a change of 0.70 eV, against a bar of 0.35 and 1.42 for predicting no change", "least_change_taken_as_resolved": "0.95 eV"}}}, "warnings": ["Nothing tests how far the two crystals would react in time, or whether this interface could be grown. Other faces, endings or oxygen contents can give very different values."], "caution": "Some of these results are doubtful; see the notes after them.", "substrate": {"formula": "SnO", "space_group": "P4/nmm", "lattice_lengths_A": [3.797, 3.797, 4.771], "face": "(001)", "cells_in_the_ending": 1, "outer_planes_before_relaxing": "Sn, O₂ at 1.2 Å, Sn at 2.3 Å", "on_the_relaxed_bare_face": "each element's outermost atom lies at a depth of 0.0 Å for Sn and 1.2 Å for O", "hse06_gap_eV": 0.24, "r2scan_rvv10_gap_without_spin_orbit_coupling_eV": -0.01, "spin_orbit_coupling_included": true, "bare_ionisation_energy_eV": 4.37, "bare_electron_affinity_eV": 4.12}, "film": {"formula": "LaAlO3", "space_group": "Pm-3m", "lattice_lengths_A": [3.775, 3.775, 3.775], "face": "(100)", "cells_in_the_ending": 4, "outer_planes_before_relaxing": "O, La₄O₄ at 1.9 Å", "on_the_relaxed_bare_face": "each element's outermost atom lies at a depth of 0.0 Å for O, 1.2 Å for La and 3.3 Å for Al", "note": "The lattice lengths are the unstrained crystal's, and the bare levels the strained film's.", "hse06_gap_eV": 4.87, "r2scan_rvv10_gap_without_spin_orbit_coupling_eV": 4.0, "spin_orbit_coupling_included": true, "bare_ionisation_energy_eV": 6.19, "bare_electron_affinity_eV": 1.32}, "fit": "4 cells of LaAlO₃(100) on 4 of SnO(001), with [001] along [100], in 57.7 Å² and 180 atoms; the film is strained by +0.6% and +0.6% in the plane and −0.2% along its normal", "values": {"valence_offset_eV": -3.23, "conduction_offset_eV": 1.4, "work_of_separation_J_per_m2": 0.69, "shortest_distance_across_A": 2.11, "interface_dipole_eV": -1.4, "alignment": "straddling (type I), with the lower conduction edge in SnO and the higher valence edge in SnO"}, "standard_errors": {}, "definitions": {"valence_offset_eV": "The film's valence edge less the substrate's.", "conduction_offset_eV": "The film's conduction edge less the substrate's.", "work_of_separation_J_per_m2": "The energy to part the interface into two relaxed slabs, with the film still strained.", "shortest_distance_across_A": "The shortest distance between an atom of the substrate and one of the film.", "interface_dipole_eV": "How far joining raises the film's levels against the substrate's, from where a common vacuum level puts them."}, "search": ["the learned potential PET-MAD, with D3's dispersion, relaxed 30 placings of 3 pairs of endings, and has a work of separation of 0.76 J/m² for this one", "SnO ends, before relaxing and in one cell of its face, in Sn, O₂ at 1.2 Å, Sn at 2.3 Å", "LaAlO₃(100) is made neutral by a partly filled outer plane, and ends, before relaxing and in 4 cells of its face, in O, La₄O₄ at 1.9 Å"], "other_endings": ["in the same DFT with LaAlO₃ ending in Al₄O₇, La₄O₄ at 1.9 Å, which ranks 0.16 J/m² behind: valence offset −1.71 eV, conduction offset +2.92 eV, dipole +0.98 eV and work of separation 0.55 J/m², with a bare ionisation energy of 7.05 eV for LaAlO₃ and Al–Sn nearest across (its joined cell's furthest atom, of O, moved 0.28 Å)", "in the same DFT with LaAlO₃ ending in La₂O₂, Al₄O₈ at 1.9 Å, which ranks 0.50 J/m² behind: valence offset −1.04 eV, conduction offset +3.59 eV, dipole −0.43 eV and work of separation 0.34 J/m², with a bare ionisation energy of 4.98 eV for LaAlO₃ and O–Sn nearest across (its joined cell's furthest atom, of La, moved 0.35 Å)"], "bonding": "shortest distance across 2.11 Å (O–Sn, the film's atom first); contacts within 1.17 times their covalent radii and 0.7 Å of both atoms' shortest: O–Sn 1.7 per nm² at 2.11 Å, La–Sn 8.7 per nm² at 3.65–4.00 Å", "structure": {"cell_A": [[7.594, 0.0, 0.0], [0.0, 7.594, 0.0], [0.0, 0.0, 56.0]], "symbols": "Sn O O Sn Sn O O Sn Sn O O Sn Sn O O Sn Sn O O Sn Sn O O Sn Sn O O Sn Sn O O Sn Sn O O Sn Sn O O Sn Sn O O Sn Sn O O Sn Sn O O Sn Sn O O Sn Sn O O Sn Sn O O Sn Sn O O Sn Sn O O Sn Sn O O Sn Sn O O Sn Al O O Al O O Al O O Al O La O La O La O La O Al O O Al O O Al O O Al O O La O La O La O La O Al O O Al O O Al O O Al O O La O La O La O La O Al O O Al O O Al O O Al O O La O La O La O La O Al O O Al O O Al O O Al O O La O La O La O La O O", "substrate_atoms": 80, "positions_from_the_learned_potential_A": [[7.59, 1.9, 7.09], [7.59, 0.0, 8.25], [1.89, 1.9, 8.25], [1.89, 0.0, 9.4], [0.0, 1.9, 11.99], [0.0, 0.0, 13.14], [1.9, 1.9, 13.14], [1.9, 0.0, 14.3], [0.0, 1.9, 16.76], [0.0, 0.0, 17.91], [1.9, 1.9, 17.91], [1.9, 0.0, 19.07], [0.0, 1.9, 21.53], [0.0, 0.0, 22.69], [1.9, 1.9, 22.69], [1.9, 0.0, 23.84], [0.01, 1.92, 26.48], [7.57, 7.57, 27.72], [1.89, 1.78, 27.54], [1.87, 0.09, 28.75], [7.59, 5.7, 7.09], [7.59, 3.8, 8.25], [1.89, 5.7, 8.25], [1.89, 3.8, 9.4], [0.0, 5.7, 11.99], [0.0, 3.8, 13.14], [1.9, 5.7, 13.14], [1.9, 3.8, 14.3], [0.0, 5.7, 16.76], [0.0, 3.8, 17.91], [1.9, 5.7, 17.91], [1.9, 3.8, 19.07], [0.0, 5.7, 21.53], [0.0, 3.8, 22.69], [1.9, 5.7, 22.69], [1.9, 3.8, 23.84], [0.01, 5.67, 26.51], [7.46, 3.8, 27.48], [1.91, 5.72, 27.75], [2.15, 4.1, 29.1], [3.79, 1.9, 7.09], [3.79, 0.0, 8.25], [5.69, 1.9, 8.25], [5.69, 0.0, 9.4], [3.8, 1.9, 11.99], [3.8, 0.0, 13.14], [5.7, 1.9, 13.14], [5.7, 0.0, 14.3], [3.8, 1.9, 16.76], [3.8, 0.0, 17.91], [5.7, 1.9, 17.91], [5.7, 0.0, 19.07], [3.8, 1.9, 21.53], [3.8, 0.0, 22.69], [5.7, 1.9, 22.69], [5.7, 0.0, 23.84], [3.79, 1.92, 26.54], [3.82, 7.59, 27.69], [5.7, 1.85, 27.72], [5.71, 7.59, 28.78], [3.79, 5.7, 7.09], [3.79, 3.8, 8.25], [5.69, 5.7, 8.25], [5.69, 3.8, 9.4], [3.8, 5.7, 11.99], [3.8, 3.8, 13.14], [5.7, 5.7, 13.14], [5.7, 3.8, 14.3], [3.8, 5.7, 16.76], [3.8, 3.8, 17.91], [5.7, 5.7, 17.91], [5.7, 3.8, 19.07], [3.8, 5.7, 21.53], [3.8, 3.8, 22.69], [5.7, 5.7, 22.69], [5.7, 3.8, 23.84], [3.81, 5.69, 26.57], [3.83, 3.77, 27.78], [5.69, 5.71, 27.69], [5.79, 3.79, 28.8], [5.54, 1.63, 48.86], [5.45, 7.21, 48.91], [7.47, 1.63, 48.91], [1.8, 1.63, 48.86], [1.9, 7.21, 48.91], [3.67, 1.63, 48.82], [5.75, 5.43, 48.75], [5.45, 3.64, 48.91], [7.47, 5.43, 48.62], [1.59, 5.43, 48.75], [1.9, 3.64, 48.91], [7.47, 7.41, 47.05], [5.62, 1.63, 47.03], [3.67, 7.39, 47.05], [1.72, 1.63, 47.03], [7.47, 3.45, 47.05], [5.3, 5.43, 47.02], [3.67, 3.47, 47.05], [2.04, 5.43, 47.02], [5.58, 1.63, 45.13], [5.59, 7.33, 45.15], [7.47, 1.63, 45.12], [1.77, 1.63, 45.13], [1.76, 7.33, 45.15], [3.67, 1.63, 45.18], [5.54, 5.43, 45.15], [5.58, 3.52, 45.15], [7.47, 5.42, 45.27], [1.8, 5.43, 45.15], [1.76, 3.52, 45.15], [3.67, 5.43, 45.01], [7.47, 7.33, 43.27], [5.57, 1.63, 43.27], [3.67, 7.33, 43.27], [1.77, 1.63, 43.27], [7.47, 3.53, 43.27], [5.57, 5.43, 43.27], [3.67, 3.53, 43.27], [1.77, 5.43, 43.27], [5.57, 1.63, 41.39], [5.57, 7.33, 41.39], [7.47, 1.63, 41.39], [1.77, 1.63, 41.39], [1.78, 7.33, 41.39], [3.67, 1.63, 41.39], [5.57, 5.43, 41.39], [5.57, 3.53, 41.39], [7.47, 5.43, 41.39], [1.77, 5.43, 41.39], [1.78, 3.53, 41.39], [3.67, 5.43, 41.39], [7.47, 7.33, 39.51], [5.57, 1.63, 39.51], [3.67, 7.33, 39.51], [1.77, 1.63, 39.51], [7.47, 3.53, 39.51], [5.57, 5.43, 39.51], [3.67, 3.53, 39.51], [1.77, 5.43, 39.51], [5.57, 1.63, 37.62], [5.57, 7.33, 37.62], [7.47, 1.63, 37.62], [1.77, 1.63, 37.62], [1.78, 7.33, 37.62], [3.67, 1.63, 37.62], [5.57, 5.43, 37.62], [5.57, 3.53, 37.62], [7.47, 5.43, 37.62], [1.77, 5.43, 37.62], [1.78, 3.53, 37.62], [3.67, 5.43, 37.62], [7.47, 7.36, 35.77], [5.62, 1.62, 35.75], [3.67, 7.34, 35.74], [1.73, 1.62, 35.75], [7.47, 3.51, 35.76], [5.46, 5.42, 35.74], [3.67, 3.54, 35.76], [1.88, 5.43, 35.74], [5.55, 1.6, 33.85], [5.5, 7.32, 33.86], [7.47, 1.54, 33.83], [1.8, 1.61, 33.83], [1.85, 7.32, 33.86], [3.68, 1.74, 33.99], [5.59, 5.43, 33.87], [5.67, 3.53, 33.87], [7.47, 5.49, 34.07], [1.75, 5.43, 33.87], [1.68, 3.54, 33.87], [3.66, 5.31, 33.65], [7.46, 7.31, 32.1], [5.54, 1.7, 31.96], [3.66, 6.84, 31.74], [1.81, 1.71, 31.96], [7.49, 3.57, 32.09], [5.84, 5.48, 32.0], [3.74, 3.3, 32.0], [1.45, 5.51, 32.0], [3.6, 5.09, 30.29]], "relaxed_positions_A": [[7.59, 1.9, 7.09], [7.59, 0.0, 8.25], [1.89, 1.9, 8.25], [1.89, 0.0, 9.4], [0.0, 1.9, 11.99], [0.0, 0.0, 13.14], [1.9, 1.9, 13.14], [1.9, 0.0, 14.3], [0.0, 1.9, 16.76], [0.0, 0.0, 17.91], [1.9, 1.9, 17.91], [1.9, 0.0, 19.07], [0.0, 1.9, 21.53], [0.0, 0.0, 22.69], [1.9, 1.9, 22.69], [1.9, 0.0, 23.84], [0.03, 1.91, 26.38], [7.58, 7.57, 27.61], [1.9, 1.78, 27.43], [1.89, 0.09, 28.66], [7.59, 5.7, 7.09], [7.59, 3.8, 8.25], [1.89, 5.7, 8.25], [1.89, 3.8, 9.4], [0.0, 5.7, 11.99], [0.0, 3.8, 13.14], [1.9, 5.7, 13.14], [1.9, 3.8, 14.3], [0.0, 5.7, 16.76], [0.0, 3.8, 17.91], [1.9, 5.7, 17.91], [1.9, 3.8, 19.07], [0.0, 5.7, 21.53], [0.0, 3.8, 22.69], [1.9, 5.7, 22.69], [1.9, 3.8, 23.84], [0.02, 5.67, 26.4], [7.47, 3.8, 27.35], [1.92, 5.73, 27.66], [2.19, 4.14, 29.03], [3.79, 1.9, 7.09], [3.79, 0.0, 8.25], [5.69, 1.9, 8.25], [5.69, 0.0, 9.4], [3.8, 1.9, 11.99], [3.8, 0.0, 13.14], [5.7, 1.9, 13.14], [5.7, 0.0, 14.3], [3.8, 1.9, 16.76], [3.8, 0.0, 17.91], [5.7, 1.9, 17.91], [5.7, 0.0, 19.07], [3.8, 1.9, 21.53], [3.8, 0.0, 22.69], [5.7, 1.9, 22.69], [5.7, 0.0, 23.84], [3.8, 1.92, 26.44], [3.84, 7.58, 27.59], [5.71, 1.85, 27.62], [5.72, 7.57, 28.69], [3.79, 5.7, 7.09], [3.79, 3.8, 8.25], [5.69, 5.7, 8.25], [5.69, 3.8, 9.4], [3.8, 5.7, 11.99], [3.8, 3.8, 13.14], [5.7, 5.7, 13.14], [5.7, 3.8, 14.3], [3.8, 5.7, 16.76], [3.8, 3.8, 17.91], [5.7, 5.7, 17.91], [5.7, 3.8, 19.07], [3.8, 5.7, 21.53], [3.8, 3.8, 22.69], [5.7, 5.7, 22.69], [5.7, 3.8, 23.84], [3.83, 5.69, 26.46], [3.85, 3.78, 27.7], [5.71, 5.71, 27.59], [5.82, 3.79, 28.69], [5.52, 1.63, 48.85], [5.43, 7.21, 48.9], [7.45, 1.63, 48.89], [1.79, 1.63, 48.85], [1.88, 7.22, 48.9], [3.65, 1.64, 48.81], [5.74, 5.43, 48.74], [5.43, 3.65, 48.9], [7.45, 5.43, 48.6], [1.57, 5.43, 48.74], [1.88, 3.65, 48.9], [7.45, 7.41, 47.03], [5.61, 1.63, 47.02], [3.66, 7.4, 47.04], [1.7, 1.63, 47.01], [7.45, 3.45, 47.03], [5.29, 5.43, 47.01], [3.65, 3.47, 47.04], [2.02, 5.43, 47.01], [5.56, 1.63, 45.11], [5.57, 7.34, 45.14], [7.45, 1.64, 45.11], [1.75, 1.63, 45.11], [1.74, 7.34, 45.14], [3.65, 1.63, 45.17], [5.52, 5.43, 45.13], [5.57, 3.52, 45.14], [7.45, 5.43, 45.25], [1.79, 5.43, 45.13], [1.74, 3.52, 45.14], [3.65, 5.43, 44.99], [7.45, 7.33, 43.26], [5.55, 1.63, 43.26], [3.66, 7.33, 43.26], [1.76, 1.63, 43.26], [7.45, 3.53, 43.26], [5.55, 5.43, 43.26], [3.66, 3.53, 43.26], [1.76, 5.43, 43.26], [5.55, 1.63, 41.38], [5.56, 7.33, 41.38], [7.45, 1.63, 41.38], [1.76, 1.63, 41.38], [1.76, 7.33, 41.38], [3.65, 1.63, 41.38], [5.55, 5.43, 41.38], [5.56, 3.53, 41.38], [7.45, 5.43, 41.38], [1.76, 5.43, 41.38], [1.76, 3.53, 41.38], [3.65, 5.43, 41.38], [7.45, 7.33, 39.49], [5.55, 1.63, 39.49], [3.66, 7.33, 39.49], [1.76, 1.63, 39.49], [7.45, 3.53, 39.49], [5.55, 5.43, 39.49], [3.66, 3.53, 39.49], [1.76, 5.43, 39.49], [5.55, 1.63, 37.61], [5.56, 7.33, 37.61], [7.45, 1.63, 37.61], [1.76, 1.63, 37.61], [1.76, 7.33, 37.61], [3.65, 1.63, 37.61], [5.55, 5.43, 37.61], [5.56, 3.53, 37.61], [7.45, 5.43, 37.61], [1.76, 5.43, 37.61], [1.76, 3.53, 37.61], [3.65, 5.43, 37.61], [7.46, 7.36, 35.77], [5.6, 1.62, 35.72], [3.65, 7.34, 35.71], [1.71, 1.61, 35.72], [7.45, 3.51, 35.74], [5.44, 5.42, 35.71], [3.65, 3.54, 35.74], [1.87, 5.44, 35.71], [5.53, 1.6, 33.81], [5.38, 7.32, 33.8], [7.45, 1.45, 33.79], [1.79, 1.61, 33.8], [1.94, 7.32, 33.78], [3.66, 1.82, 33.94], [5.58, 5.42, 33.84], [5.73, 3.53, 33.84], [7.45, 5.6, 34.05], [1.73, 5.42, 33.84], [1.57, 3.54, 33.86], [3.65, 5.22, 33.61], [7.43, 7.29, 32.07], [5.5, 1.69, 31.91], [3.65, 6.91, 31.76], [1.81, 1.73, 31.92], [7.48, 3.54, 32.02], [5.84, 5.47, 31.97], [3.72, 3.34, 31.95], [1.42, 5.47, 31.96], [3.59, 5.16, 30.23]], "largest_force_eV_per_A": 0.065}, "notes_on_the_results": {"warnings": ["r²SCAN all but closes SnO's gap, so its edges are less sure.", "LaAlO₃'s bare levels, and so the dipole, are those of its partly filled plane, and may be far from a real surface's. So may the line-up, where the crystals hardly bond."]}, "run_times": ["structure search with the learned potential PET-MAD and D3 (180 atoms): 756 s on 16 vCPUs (AMD EPYC).", "r²SCAN+rVV10 potentials and edges of a bulk crystal in our DFT code, 2 runs (4 to 5 atoms): 4 to 7 s each on 16 vCPUs (AMD EPYC, Intel Xeon).", "HSE06 band edges of a bulk crystal in our DFT code, 2 runs (4 to 5 atoms): 5 to 8 s each on 16 vCPUs (AMD EPYC).", "r²SCAN+rVV10 relaxation of a slab in our DFT code, 7 runs (80 to 180 atoms): 36 to 882 s each on 16 vCPUs (AMD EPYC, Intel Xeon).", "r²SCAN+rVV10 single point of a slab in our DFT code, 7 runs (80 to 180 atoms): 52 to 293 s each on 16 vCPUs (AMD EPYC, Intel Xeon)."]}